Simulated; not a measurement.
{"series": "V in silicides, on a non-metal's site", "what_changes": "the host", "about": "These values are gathered from the members' own records, and the series may have further members that aren't given here. A pair of members is compared in the methods that have both. The methods disagree on it if two put it in opposite orders, each by more than any stated margin, and it's otherwise too close to tell if one is within that margin. Signs are counted likewise. A percentage is null where the mean size is within the margin. Agreement between methods doesn't show that they're right.", "quantities": [{"quantity": "the solution energy from the guest's element, with the replaced atom going to its own pure element, in eV", "methods_and_checks": [{"for": ["C49 TiSi₂ (Si site)", "TiSi (Si site)", "TiSi₂ (Si site)", "Ti₅Si₃ (Si site)", "CoSi₂ (Si site)", "NiSi (Si site)", "NiSi₂ (Si site)", "Ni₂Si (Si site)", "Ni₃Si (Si site)", "ZrSi₂ (Si site)", "NbSi₂ (Si site)", "MoSi₂ (Si site)", "Mo₃Si (Si site)", "CsCl-type RuSi (Si site)", "RhSi (Si site)", "TaSi₂ (Si site)", "WSi₂ (Si site)", "IrSi (Si site)"], "about": "Calculated in the DFT code at 0 K, at r²SCAN's structures, which began from a learned potential's search. The other methods are single points. These solution energies haven't been checked against measurements."}, {"for": ["CoSi (Si site)"], "about": "The other methods are single points. These solution energies haven't been checked against measurements."}], "members": [{"member": "C49 TiSi₂ (Si site)", "r²SCAN": 0.47, "PBEsol": 0.84, "RPBE": 0.54, "optB86b-vdW": 0.64}, {"member": "TiSi (Si site)", "r²SCAN": 2.55, "PBEsol": 2.72, "RPBE": 2.41, "optB86b-vdW": 2.52}, {"member": "TiSi₂ (Si site)", "r²SCAN": 1.16, "PBEsol": 1.49, "RPBE": 1.16, "optB86b-vdW": 1.24}, {"member": "Ti₅Si₃ (Si site)", "r²SCAN": 3.08, "PBEsol": 3.15, "RPBE": 2.85, "optB86b-vdW": 2.93}, {"member": "CoSi (Si site)"}, {"member": "CoSi₂ (Si site)", "r²SCAN": 0.07, "PBEsol": 0.32, "RPBE": 0.04, "optB86b-vdW": 0.07}, {"member": "NiSi (Si site)", "r²SCAN": 1.47, "PBEsol": 1.96, "RPBE": 1.58, "optB86b-vdW": 1.73}, {"member": "NiSi₂ (Si site)", "r²SCAN": -0.04, "PBEsol": 0.54, "RPBE": 0.31, "optB86b-vdW": 0.35}, {"member": "Ni₂Si (Si site)", "r²SCAN": 1.48, "PBEsol": 1.69, "RPBE": 1.45, "optB86b-vdW": 1.46}, {"member": "Ni₃Si (Si site)", "r²SCAN": 0.97, "PBEsol": 1.12, "RPBE": 0.89, "optB86b-vdW": 0.86}, {"member": "ZrSi₂ (Si site)", "r²SCAN": 1.04, "PBEsol": 1.4, "RPBE": 1.11, "optB86b-vdW": 1.24}, {"member": "NbSi₂ (Si site)", "r²SCAN": 1.5, "PBEsol": 1.77, "RPBE": 1.47, "optB86b-vdW": 1.53}, {"member": "MoSi₂ (Si site)", "note": "Its own record lists a doubt.", "r²SCAN": 1.84, "PBEsol": 2.11, "RPBE": 1.79, "optB86b-vdW": 1.82}, {"member": "Mo₃Si (Si site)", "r²SCAN": 1.51, "PBEsol": 1.7, "RPBE": 1.39, "optB86b-vdW": 1.44}, {"member": "CsCl-type RuSi (Si site)", "note": "Its own record lists a doubt.", "r²SCAN": 0.28, "PBEsol": 0.79, "RPBE": 0.53, "optB86b-vdW": 0.53}, {"member": "RhSi (Si site)", "r²SCAN": 2.13, "PBEsol": 2.43, "RPBE": 2.04, "optB86b-vdW": 2.08}, {"member": "TaSi₂ (Si site)", "r²SCAN": 1.29, "PBEsol": 1.55, "RPBE": 1.25, "optB86b-vdW": 1.31}, {"member": "WSi₂ (Si site)", "note": "Its own record lists a doubt.", "r²SCAN": 1.82, "PBEsol": 2.09, "RPBE": 1.75, "optB86b-vdW": 1.79}, {"member": "IrSi (Si site)", "r²SCAN": 1.29, "PBEsol": 1.61, "RPBE": 1.24, "optB86b-vdW": 1.25}]}]}